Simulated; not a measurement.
{"material": "Pnnm RuSb₂(110) on F-43m GaP(110)", "family": "junctions of semiconductors and insulators", "design": {"substrate": "GaP", "film": "RuSb2", "fit": 1}, "method": "One abrupt interface between two stoichiometric slabs in vacuum, at 0 K, with the film strained to the substrate. Indices are on the axes of each space group's standard setting. Each crystal was relaxed beforehand in r²SCAN+rVV10 in VASP. The learned potential PET-MAD ranked its faces and endings, and with D3 chose the arrangement, and but for magnetic metals and some other magnets set the film's thinning and inner displacements and each slab's far face, which DFT holds as they are. r²SCAN+rVV10 in our DFT code (PAW, 480 eV, dipole correction) relaxed up to 6 Å on each side of the interface, and the same atoms of each slab alone, for up to three pairs of endings. The values are those of the pair with the highest work of separation less the cost of its two cuts, which is the potential's less what the bare slabs gain in DFT. Band edges are those of the unstrained bulk crystals in HSE06, plus any spin–orbit shift from r²SCAN in VASP, lined up by the atoms' potentials in each slab's middle, and followed to the interface along any field there.", "check_against_measurements": {"summary": "The valence offsets were compared with published measurements on 103 pairs, whatever face was measured, and the conduction offsets on 40, many of them derived from measured gaps. They were 0.91 and 0.93 eV off (root mean square). Half of the valence offsets were within 0.38 eV, but 19 missed by over 1 eV, and the worst by 3.9 eV. Sorted afterwards, those with a face that is said to be made neutral by a partly filled plane, or with a warning of a field, did no better than predicting no change, and those with a gap of over 6 eV were about 1.2 eV off. The work and the dipole are unchecked. About a fifth of the library was added after this comparison: most of its magnets, ordered alloys and semimetals, every crystal of over 24 atoms, and those with Pr, Nd or a noble gas.", "properties": {"valence offset": {"bar": "missed, with a mean error in a change of 0.92 eV, against a bar of 0.35 and 1.76 for predicting no change", "least_change_taken_as_resolved": "0.95 eV"}, "conduction offset": {"bar": "missed, with a mean error in a change of 0.70 eV, against a bar of 0.35 and 1.42 for predicting no change", "least_change_taken_as_resolved": "0.95 eV"}}}, "known_limit": "Our DFT code often warns that a k-mesh, which is shifted off Γ, lacks the crystal's symmetry. For 107 bulk crystals with that warning, the HSE06 gaps were within 0.1 eV of VASP's. Its effect on the slabs is untested.", "warnings": ["Nothing tests how far the two crystals would react in time, or whether this interface could be grown. Other faces, endings or oxygen contents can give very different values."], "caution": "Some of these results are doubtful; see the notes after them.", "substrate": {"formula": "GaP", "space_group": "F-43m", "lattice_lengths_A": [5.434, 5.434, 5.434], "face": "(110)", "cells_in_the_ending": 1, "outer_planes_before_relaxing": "GaP, GaP at 1.9 Å", "on_the_relaxed_bare_face": "each element's outermost atom lies at a depth of 0.0 Å for P and 0.6 Å for Ga", "hse06_gap_eV": 2.21, "r2scan_rvv10_gap_without_spin_orbit_coupling_eV": 1.79, "spin_orbit_coupling_included": true, "bare_ionisation_energy_eV": 5.75, "bare_electron_affinity_eV": 3.53}, "film": {"formula": "RuSb2", "space_group": "Pnnm", "lattice_lengths_A": [5.96, 6.696, 3.201], "face": "(110)", "cells_in_the_ending": 1, "outer_planes_before_relaxing": "Sb, Sb at 1.3 Å, Ru₂ at 2.0 Å, Sb at 2.8 Å", "on_the_relaxed_bare_face": "each element's outermost atom lies at a depth of 0.0 Å for Sb and 2.1 Å for Ru", "note": "The lattice lengths are the unstrained crystal's, and the bare levels the strained film's.", "hse06_gap_eV": 0.52, "r2scan_rvv10_gap_without_spin_orbit_coupling_eV": 0.17, "spin_orbit_coupling_included": true, "bare_ionisation_energy_eV": 5.07, "bare_electron_affinity_eV": 4.55}, "fit": "3 cells of RuSb₂(110) on 4 of GaP(110), with [1-1-1] along [1-1-1], in 83.5 Å² and 170 atoms; the film is strained by −1.0% and −2.0% in the plane and +0.7% along its normal", "values": {"valence_offset_eV": 0.3, "conduction_offset_eV": -1.39, "work_of_separation_J_per_m2": 0.79, "shortest_distance_across_A": 2.52, "interface_dipole_eV": -0.38, "alignment": "straddling (type I), with the lower conduction edge in RuSb₂ and the higher valence edge in RuSb₂"}, "standard_errors": {}, "definitions": {"valence_offset_eV": "The film's valence edge less the substrate's.", "conduction_offset_eV": "The film's conduction edge less the substrate's.", "work_of_separation_J_per_m2": "The energy to part the interface into two relaxed slabs, with the film still strained.", "shortest_distance_across_A": "The shortest distance between an atom of the substrate and one of the film.", "interface_dipole_eV": "How far joining raises the film's levels against the substrate's, from where a common vacuum level puts them."}, "search": ["the learned potential PET-MAD, with D3's dispersion, relaxed 32 placings, and has a work of separation of 0.80 J/m² for this one", "GaP ends, before relaxing and in one cell of its face, in GaP, GaP at 1.9 Å", "RuSb₂ ends, before relaxing and in one cell of its face, in Sb, Sb at 1.3 Å, Ru₂ at 2.0 Å, Sb at 2.8 Å"], "other_endings": [], "bonding": "shortest distance across 2.52 Å (Sb–P, the film's atom first); contacts within 1.17 times their covalent radii and 0.7 Å of both atoms' shortest: Sb–P 3.6 per nm² at 2.52–2.84 Å, Sb–Ga 4.8 per nm² at 2.65–3.01 Å", "structure": {"cell_A": [[7.685, 5.434, 0.0], [-7.685, 5.434, 0.0], [0.0, 0.0, 53.76]], "symbols": "Ga P Ga P Ga P Ga P Ga P Ga P Ga P Ga P Ga P Ga P Ga P Ga P Ga P Ga P Ga P Ga P Ga P Ga P Ga P Ga P Ga P Ga P Ga P Ga P Ga P Ga P Ga P Ga P Ga P Ga P Ga P Ga P Ga P Ga P Ga P Ga P Ga P Ga P Ga P Ga P Sb Sb Ru Ru Sb Sb Sb Sb Ru Ru Sb Sb Sb Sb Ru Ru Sb Sb Sb Sb Ru Ru Sb Sb Sb Sb Ru Ru Sb Sb Sb Sb Ru Ru Sb Sb Sb Sb Ru Ru Sb Sb Sb Sb Ru Ru Sb Sb Sb Sb Ru Ru Sb Sb Sb Sb Ru Ru Sb Sb Sb Sb Ru Ru Sb Sb Sb Sb Ru Ru Sb Sb Sb Sb Ru Ru Sb Sb Sb Sb Ru Ru Sb Sb Sb Sb Ru Ru Sb Sb", "substrate_atoms": 80, "positions_from_the_learned_potential_A": [[-1.93, 7.77, 7.11], [-3.85, 6.64, 6.51], [-3.84, 5.44, 8.56], [5.76, 4.08, 8.64], [-1.92, 8.14, 10.57], [-3.84, 6.77, 10.53], [-3.84, 5.43, 12.47], [-1.92, 9.51, 12.47], [-1.92, 8.15, 14.39], [-3.84, 6.79, 14.39], [-3.84, 5.43, 16.31], [-1.92, 9.51, 16.31], [-1.92, 8.15, 18.23], [-3.84, 6.79, 18.23], [-3.86, 5.44, 20.15], [-1.9, 9.47, 20.2], [-1.89, 8.21, 22.24], [-3.8, 6.86, 22.03], [-3.66, 5.62, 23.99], [-1.9, 9.46, 24.3], [1.92, 2.34, 7.11], [-0.01, 1.2, 6.51], [-0.0, 0.0, 8.56], [1.92, 4.08, 8.64], [1.92, 2.7, 10.57], [-0.0, 1.34, 10.53], [0.0, 0.0, 12.47], [1.92, 4.08, 12.47], [1.92, 2.72, 14.39], [-0.0, 1.36, 14.39], [0.0, 0.0, 16.31], [1.92, 4.08, 16.31], [1.92, 2.72, 18.23], [-0.0, 1.36, 18.23], [0.01, 10.83, 20.07], [1.9, 4.09, 20.16], [1.97, 2.73, 22.08], [-0.02, 1.45, 21.85], [7.54, 5.36, 23.54], [2.1, 3.9, 24.15], [1.92, 7.77, 7.11], [-0.01, 6.64, 6.51], [-0.0, 5.44, 8.56], [-5.77, 4.08, 8.64], [1.92, 8.14, 10.57], [-0.0, 6.77, 10.53], [0.0, 5.43, 12.47], [1.92, 9.51, 12.47], [1.92, 8.15, 14.39], [-0.0, 6.79, 14.39], [0.0, 5.43, 16.31], [1.92, 9.51, 16.31], [1.92, 8.15, 18.23], [-0.0, 6.79, 18.23], [0.0, 5.49, 20.23], [1.92, 9.47, 20.18], [1.9, 8.09, 22.12], [-0.02, 6.71, 22.33], [0.01, 5.04, 24.16], [-5.73, 4.35, 23.78], [-1.93, 2.34, 7.11], [3.84, 6.64, 6.51], [3.84, 5.44, 8.56], [-1.92, 4.08, 8.64], [-1.92, 2.7, 10.57], [3.84, 6.77, 10.53], [3.84, 5.43, 12.47], [-1.92, 4.08, 12.47], [-1.92, 2.72, 14.39], [3.84, 6.79, 14.39], [3.84, 5.43, 16.31], [-1.92, 4.08, 16.31], [-1.92, 2.72, 18.23], [3.84, 6.79, 18.23], [3.85, 5.39, 20.12], [-1.93, 4.13, 20.09], [-2.0, 2.68, 21.88], [3.81, 6.74, 22.03], [3.95, 5.43, 23.98], [-2.06, 3.92, 23.82], [-5.6, 4.78, 47.25], [3.63, 4.25, 46.32], [-3.91, 7.18, 45.52], [-0.05, 9.92, 45.61], [1.39, 1.08, 44.68], [0.9, 8.55, 43.53], [-3.29, 8.04, 43.14], [1.33, 1.0, 41.87], [1.49, 9.37, 41.06], [2.77, 3.03, 41.07], [-0.93, 8.69, 40.26], [-3.95, 7.11, 39.0], [-5.59, 4.81, 38.65], [-0.93, 8.67, 37.39], [-3.34, 7.98, 36.58], [-7.18, 5.26, 36.58], [1.93, 1.86, 35.78], [1.47, 9.34, 34.52], [-0.17, 7.05, 34.16], [1.93, 1.84, 32.9], [-5.61, 4.78, 32.1], [3.36, 3.87, 32.1], [-0.33, 9.53, 31.3], [-3.39, 7.92, 29.99], [-4.98, 5.58, 29.64], [-0.49, 9.54, 28.52], [-0.18, 7.12, 27.65], [-6.63, 6.0, 27.61], [2.49, 2.74, 26.67], [1.37, 9.21, 26.15], [-0.48, 1.15, 47.25], [1.07, 6.06, 46.32], [1.22, 3.55, 45.52], [5.08, 6.3, 45.61], [-1.17, 2.9, 44.68], [6.03, 4.92, 43.53], [1.83, 4.42, 43.14], [-1.23, 2.81, 41.87], [6.61, 5.75, 41.06], [0.2, 4.84, 41.07], [4.2, 5.06, 40.26], [1.17, 3.48, 39.0], [-0.47, 1.19, 38.65], [4.19, 5.04, 37.39], [1.78, 4.36, 36.58], [-2.06, 1.64, 36.58], [-0.63, 3.67, 35.78], [6.6, 5.71, 34.52], [-2.73, 8.86, 34.16], [-0.63, 3.65, 32.9], [-0.48, 1.16, 32.1], [0.8, 5.68, 32.1], [4.79, 5.9, 31.3], [1.73, 4.28, 30.05], [0.12, 1.97, 29.67], [4.76, 5.82, 28.4], [-2.81, 8.74, 27.59], [-1.49, 2.45, 27.62], [-0.13, 4.64, 26.85], [-0.17, 1.55, 25.63], [-3.04, 2.97, 47.25], [-1.49, 7.87, 46.32], [-1.35, 5.37, 45.52], [2.52, 8.11, 45.61], [-3.73, 4.71, 44.68], [3.47, 6.73, 43.53], [-0.73, 6.23, 43.14], [-3.79, 4.62, 41.87], [4.05, 7.56, 41.06], [-2.36, 6.66, 41.07], [1.64, 6.88, 40.26], [-1.39, 5.29, 39.0], [-3.03, 3.0, 38.65], [1.63, 6.85, 37.39], [-0.78, 6.17, 36.58], [-4.62, 3.45, 36.58], [-3.19, 5.48, 35.78], [4.03, 7.53, 34.52], [2.39, 5.23, 34.16], [-3.2, 5.46, 32.9], [-3.04, 2.97, 32.1], [-1.76, 7.5, 32.1], [2.23, 7.72, 31.3], [-0.82, 6.17, 30.0], [-2.44, 3.83, 29.66], [2.22, 7.55, 28.54], [2.32, 5.1, 27.72], [-4.08, 4.12, 27.59], [-2.81, 6.27, 26.58], [-3.22, 2.47, 25.65]], "relaxed_positions_A": [[-1.93, 7.77, 7.11], [-3.85, 6.64, 6.51], [-3.84, 5.44, 8.56], [5.76, 4.08, 8.64], [-1.92, 8.14, 10.57], [-3.84, 6.77, 10.53], [-3.84, 5.43, 12.47], [-1.92, 9.51, 12.47], [-1.92, 8.15, 14.39], [-3.84, 6.79, 14.39], [-3.84, 5.43, 16.31], [-1.92, 9.51, 16.31], [-1.92, 8.15, 18.23], [-3.84, 6.79, 18.23], [-3.85, 5.44, 20.16], [-1.89, 9.48, 20.2], [-1.88, 8.21, 22.24], [-3.78, 6.85, 22.04], [-3.64, 5.65, 24.05], [-1.9, 9.44, 24.3], [1.92, 2.34, 7.11], [-0.01, 1.2, 6.51], [-0.0, 0.0, 8.56], [1.92, 4.08, 8.64], [1.92, 2.7, 10.57], [-0.0, 1.34, 10.53], [0.0, 0.0, 12.47], [1.92, 4.08, 12.47], [1.92, 2.72, 14.39], [0.0, 1.36, 14.39], [0.0, 0.0, 16.31], [1.92, 4.08, 16.31], [1.92, 2.72, 18.23], [0.0, 1.36, 18.23], [0.02, 10.84, 20.08], [1.91, 4.08, 20.17], [1.98, 2.72, 22.1], [-0.02, 1.45, 21.87], [7.51, 5.38, 23.59], [2.14, 3.91, 24.16], [1.92, 7.77, 7.11], [-0.01, 6.64, 6.51], [-0.0, 5.44, 8.56], [-5.77, 4.08, 8.64], [1.92, 8.14, 10.57], [-0.0, 6.77, 10.53], [0.0, 5.43, 12.47], [1.92, 9.51, 12.47], [1.92, 8.15, 14.39], [0.0, 6.79, 14.39], [0.0, 5.43, 16.31], [1.92, 9.51, 16.31], [1.92, 8.15, 18.23], [0.0, 6.79, 18.23], [0.01, 5.5, 20.25], [1.92, 9.47, 20.18], [1.9, 8.12, 22.14], [-0.01, 6.71, 22.34], [0.02, 5.0, 24.2], [-5.71, 4.41, 23.79], [-1.93, 2.34, 7.11], [3.84, 6.64, 6.51], [3.84, 5.44, 8.56], [-1.92, 4.08, 8.64], [-1.92, 2.7, 10.57], [3.84, 6.77, 10.53], [3.84, 5.43, 12.47], [-1.92, 4.08, 12.47], [-1.92, 2.72, 14.39], [3.84, 6.79, 14.39], [3.84, 5.43, 16.31], [-1.92, 4.08, 16.31], [-1.92, 2.72, 18.23], [3.84, 6.79, 18.23], [3.85, 5.38, 20.12], [-1.92, 4.13, 20.09], [-2.01, 2.68, 21.89], [3.8, 6.74, 22.02], [3.97, 5.45, 23.98], [-2.06, 3.9, 23.84], [-5.63, 4.78, 47.29], [3.6, 4.26, 46.36], [-3.93, 7.19, 45.56], [-0.07, 9.93, 45.65], [1.37, 1.09, 44.72], [0.88, 8.55, 43.57], [-3.32, 8.05, 43.18], [1.31, 1.01, 41.91], [1.46, 9.38, 41.1], [2.74, 3.04, 41.11], [-0.95, 8.7, 40.3], [-3.98, 7.11, 39.04], [-5.62, 4.82, 38.69], [-0.96, 8.67, 37.42], [-3.37, 7.99, 36.62], [-7.21, 5.27, 36.62], [1.91, 1.87, 35.82], [1.45, 9.35, 34.56], [-0.2, 7.05, 34.2], [1.9, 1.85, 32.94], [-5.63, 4.79, 32.14], [3.33, 3.88, 32.14], [-0.36, 9.54, 31.34], [-3.4, 7.94, 30.05], [-5.01, 5.6, 29.67], [-0.48, 9.53, 28.55], [-0.26, 7.08, 27.75], [-6.63, 6.0, 27.61], [2.48, 2.74, 26.72], [1.34, 9.2, 26.14], [-0.5, 1.16, 47.29], [1.04, 6.07, 46.36], [1.19, 3.56, 45.56], [5.05, 6.31, 45.65], [-1.19, 2.9, 44.72], [6.0, 4.93, 43.57], [1.8, 4.43, 43.18], [-1.25, 2.82, 41.91], [6.58, 5.76, 41.1], [0.18, 4.85, 41.11], [4.17, 5.07, 40.3], [1.15, 3.49, 39.04], [-0.49, 1.2, 38.69], [4.17, 5.05, 37.42], [1.76, 4.37, 36.62], [-2.09, 1.65, 36.62], [-0.66, 3.68, 35.82], [6.57, 5.72, 34.56], [-2.76, 8.87, 34.2], [-0.66, 3.66, 32.94], [-0.51, 1.16, 32.14], [0.77, 5.69, 32.14], [4.77, 5.91, 31.34], [1.7, 4.28, 30.1], [0.1, 1.95, 29.69], [4.72, 5.83, 28.44], [-2.81, 8.75, 27.67], [-1.53, 2.46, 27.69], [-0.15, 4.62, 26.86], [-0.16, 1.66, 25.61], [-3.07, 2.97, 47.29], [-1.52, 7.88, 46.36], [-1.37, 5.37, 45.56], [2.49, 8.12, 45.65], [-3.76, 4.72, 44.72], [3.44, 6.74, 43.57], [-0.76, 6.24, 43.18], [-3.82, 4.63, 41.91], [4.02, 7.57, 41.1], [-2.38, 6.66, 41.11], [1.61, 6.88, 40.3], [-1.41, 5.3, 39.04], [-3.05, 3.01, 38.69], [1.61, 6.86, 37.42], [-0.8, 6.18, 36.62], [-4.65, 3.46, 36.62], [-3.22, 5.49, 35.82], [4.01, 7.53, 34.56], [2.37, 5.24, 34.2], [-3.22, 5.47, 32.94], [-3.07, 2.98, 32.14], [-1.79, 7.5, 32.14], [2.2, 7.72, 31.34], [-0.86, 6.14, 30.07], [-2.49, 3.81, 29.7], [2.17, 7.58, 28.57], [2.3, 5.11, 27.77], [-4.12, 4.13, 27.63], [-2.8, 6.26, 26.68], [-3.22, 2.45, 25.67]], "largest_force_eV_per_A": 0.026}, "notes_on_the_results": {"warnings": ["Alone, the slab of RuSb₂ has states deep in its gap, as a face that isn't fully reconstructed does. Its bare levels, the dipole and the work may therefore be far from a real surface's, and so may the line-up where the crystals hardly bond.", "The joined cell has next to no gap in r²SCAN, so the offsets depend on how the states there are filled.", "The joined cell has rearranged, moving an atom of Sb in RuSb₂ by 1.3 Å, and another search could end elsewhere."]}, "run_times": ["structure search with the learned potential PET-MAD and D3 (170 atoms): 293 s on 16 vCPUs (AMD EPYC).", "r²SCAN+rVV10 potentials and edges of a bulk crystal in our DFT code, 2 runs (2 to 6 atoms): 3 to 5 s each on 16 vCPUs (AMD EPYC).", "HSE06 band edges of a bulk crystal in our DFT code, 2 runs (2 to 6 atoms): 8 to 38 s each on 16 vCPUs (Intel Xeon).", "r²SCAN+rVV10 relaxation of a slab in our DFT code, 3 runs (80 to 170 atoms): 24 to 684 s each on 16 vCPUs (AMD EPYC).", "r²SCAN+rVV10 single point of a slab in our DFT code (170 atoms): 304 s on 60 vCPUs (Intel Xeon).", "r²SCAN+rVV10 single point of a slab in our DFT code, 2 runs (80 to 90 atoms): 72 to 156 s each on 16 vCPUs (AMD EPYC)."]}